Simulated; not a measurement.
{"property": "segregation of a dopant, solute or vacancy to a planar fault", "host": "Al", "host_structure": "fcc", "fault": "top of the slip by 1/6[1 1 -2] on (1 1 1)", "guest": "As on a site of Al", "series": ["Guests on sites of Al at the top of the slip by 1/6[1 1 -2] on (1 1 1) in fcc Al"], "definition": "A segregation energy is that of the cell with the guest at a site, less that with it at the reference, 10.4 Å from the fault's middle. A negative one means that the fault binds the guest. The crystal has slipped by 0.62 of the vector, where its energy is highest, so a negative one lowers the barrier to slip.", "method": "r²SCAN, with plane waves and PAW, in a fixed periodic cell of 120 sites, in which the faults lie 23 Å apart and the guest 9.8 Å from its images. The learned potential PET-MAD, which knows no charge, relaxed 15 starts, with the guest or its neighbours pushed off each site. r²SCAN relaxed every atom, from each ideal site, keeping each start's symmetry, with each atomic plane's centre held sideways. The plane waves faded out smoothly about a cutoff of 390 eV, with Gaussian smearing of 0.2 eV, and energies are taken to zero width. It was relaxed on 4×4×2 k-points, and its energy is on 10×10×3. The DFT code's search for lower electronic states ran on each final structure, on the coarser mesh, and included magnetic ones. PBEsol and RPBE repeated the main sites as single points on r²SCAN's structures, at 300 and 300 eV. The structures were scaled by 1.005 for PBEsol and 1.018 for RPBE, which brings the pure host to that functional's own volume. There is no spin–orbit coupling, and no vibration or temperature. Neighbours are listed out to 3.45 Å, or to 1.22 times the nearest one's distance if that is more.", "known_errors": "These segregation energies haven't been checked against measurements. Wider or longer cells, or denser k-meshes, moved the energies of ten substitutional solutes in nonmagnetic elemental metals by 0.005 eV (5%) on average, and at most by 0.02. Larger cells weren't tried in compounds. A search with three times the starts and no symmetry changed one of 13 cases drawn at random, none of them an interstitial, by over 0.01 eV. That was Ni in TiN, by 0.06, which can leave its site in several directions. A metal's expansion is an estimate, corrected by the finer mesh's stress and a guessed stiffness, and can differ by 0.05 Å from its relaxed structure's.", "segregation_energy_on_the_site_nearest_the_fault's_middle_eV": {"r2SCAN": -0.168, "PBEsol": -0.137, "RPBE": -0.135}, "agreement": "The methods agree on the sign. They span 0.033, or 22% of their mean size.", "sites": [{"height_ang": -1.19, "segregation_energy_eV": {"r2SCAN": -0.168, "PBEsol": -0.137, "RPBE": -0.135}, "r2SCAN": {"without_the_guest": {"neighbours_ang": "2 Al at 2.783, 6 Al at 2.825, 3 Al at 2.832, 1 Al at 3.283"}, "neighbours_ang": "3 Al at 2.806, 1 Al at 2.810, 2 Al at 2.825, 1 Al at 2.842, 1 Al at 2.861, 3 Al at 2.867, 1 Al at 3.398", "move_off_the_site_ang": 0.08, "segregation_on_the_coarser_mesh_eV": -0.088}}, {"height_ang": -3.51, "segregation_energy_eV": {"r2SCAN": -0.019, "PBEsol": -0.014, "RPBE": -0.013}, "r2SCAN": {"without_the_guest": {"neighbours_ang": "9 Al at 2.824, 3 Al at 2.832"}, "neighbours_ang": "1 Al at 2.798, 2 Al at 2.803, 3 Al at 2.846, 2 Al at 2.852, 1 Al at 2.855, 2 Al at 2.909, 1 Al at 2.926", "move_off_the_site_ang": 0.08, "segregation_on_the_coarser_mesh_eV": 0.031}}, {"height_ang": -5.82, "segregation_energy_eV": {"r2SCAN": -0.022}, "r2SCAN": {"without_the_guest": {"neighbours_ang": "12 Al at 2.825"}, "neighbours_ang": "3 Al at 2.842, 6 Al at 2.848, 3 Al at 2.867", "move_off_the_site_ang": 0.01, "segregation_on_the_coarser_mesh_eV": 0.001}}, {"height_ang": -8.12, "segregation_energy_eV": {"r2SCAN": -0.002}, "r2SCAN": {"without_the_guest": {"neighbours_ang": "12 Al at 2.826"}, "neighbours_ang": "5 Al at 2.846, 4 Al at 2.849, 3 Al at 2.860", "move_off_the_site_ang": 0.01, "segregation_on_the_coarser_mesh_eV": 0.007}}, {"height_ang": -10.43, "role": "the reference", "stands_at_eV": 0.0, "r2SCAN": {"without_the_guest": {"neighbours_ang": "12 Al at 2.826"}, "neighbours_ang": "5 Al at 2.844, 4 Al at 2.851, 2 Al at 2.857, 1 Al at 2.862", "move_off_the_site_ang": 0.01}}], "change_in_the_fault's_energy_for_each_percent_of_those_sites_mJ_per_m2": {"about": "It's an estimate for dilute guests spread at random, with no segregation. One part sums the energies on the 6 atomic planes of Al nearest the fault, and is uncertain by about 0.7, from the reference alone. The other is from the fault's own stress, as each per cent changes the lattice by +0.06%, taken as alike along all axes.", "r2SCAN": -9.7, "its_parts": {"from_the_sites": -9.7, "from_the_lattice": 0.0}}, "relaxation_volume_at_the_reference_from_the_cell's_pressure_r2SCAN_ang3": 2.9, "clean_fault_r2SCAN": {"energy_mJ_per_m2": 218, "expansion_along_the_normal_ang": 0.09, "volume_for_each_site_ang3": 16.02}, "perfect_crystal_r2SCAN": {"space_group": "Fm-3m (225)", "unstrained_cell_to_which_the_indices_refer": {"a_ang": 3.995, "b_ang": 3.995, "c_ang": 3.995, "alpha": 90.0, "beta": 90.0, "gamma": 90.0}, "bulk_modulus_at_fixed_shape_and_sites_GPa": 92}, "structures_r2SCAN": {"about": "The atoms are those nearest the guest, in Å from it, with z along the fault's normal.", "cell_ang": [[8.475, -4.893, 0.0], [0.0, 9.786, 0.0], [-0.537, 1.321, 23.177]], "at_a_height_of_-1.19_ang": ["As 0.000 0.000 0.000", "Al 2.803 -0.026 0.071", "Al 1.376 2.446 0.071", "Al 1.400 -0.848 -2.281", "Al -0.037 1.640 -2.281", "Al 0.836 -1.137 2.448", "Al -0.569 1.296 2.447", "Al -1.466 -0.844 -2.284", "Al 1.395 -2.498 0.061", "Al -1.467 2.461 0.059", "Al -1.460 -2.467 0.070", "Al -2.868 -0.028 0.070", "Al -2.014 -1.161 2.478", "Al 2.267 1.311 2.467", "Al 2.777 1.606 -2.248", "Al -0.035 -3.266 -2.248", "Al -2.847 1.606 -2.248", "Al -0.563 -3.576 2.445", "Al -3.381 1.303 2.445", "Al 3.667 -1.147 2.452", "Al 0.838 3.754 2.453", "Al -0.569 -0.327 4.768", "Al 1.375 0.796 -4.567", "Al 4.190 2.422 0.073", "Al 4.212 -0.840 -2.251", "Al -0.033 -1.647 -4.568", "Al -1.444 0.798 -4.569", "Al 2.805 -3.286 -2.255", "Al 4.202 -2.469 0.066", "Al -1.445 4.075 -2.256"], "at_the_reference": ["As 0.000 0.000 0.000", "Al 1.422 0.820 2.320", "Al 1.418 2.464 -0.010", "Al 2.844 -0.004 -0.009", "Al -0.006 -1.650 2.319", "Al -1.432 0.818 2.319", "Al 1.419 -2.471 -0.008", "Al -1.430 2.464 -0.010", "Al -1.429 -2.470 -0.008", "Al -2.853 -0.004 -0.009", "Al 1.421 -0.825 -2.338", "Al -0.005 1.643 -2.337", "Al -1.430 -0.826 -2.338", "Al 2.807 -1.628 2.291", "Al -0.005 3.245 2.291", "Al -2.816 -1.627 2.291", "Al 2.806 1.620 -2.311", "Al -2.817 1.621 -2.311", "Al -0.005 -3.251 -2.311", "Al 4.231 2.443 -0.009", "Al -0.006 4.889 -0.009", "Al 2.829 3.262 2.296", "Al 4.232 -2.450 -0.009", "Al -0.005 1.625 4.613", "Al 1.405 -0.817 4.613", "Al -1.416 -0.818 4.612", "Al -2.839 3.262 2.296", "Al 1.405 -4.090 2.297", "Al -4.250 0.819 2.296", "Al 4.240 -0.825 -2.317"]}, "run_times": ["r²SCAN relaxation of the perfect crystal, in the DFT code (1 atoms): 9 s on 8 vCPUs (AMD EPYC).", "r²SCAN single points of the perfect crystal, in the DFT code (10 atoms): 59 s on 8 vCPUs (AMD EPYC).", "r²SCAN relaxations and single points along a slip, in the DFT code, 2 runs (10 atoms): 62 to 598 s each on 16 vCPUs (AMD EPYC).", "a search of a guest's sites and forms on the learned potential PET-MAD (120 atoms): 35 s on 16 vCPUs (Intel Xeon).", "r²SCAN runs of the wide cell without a guest, in the DFT code, 2 runs (120 atoms): 200 s each on 16 vCPUs (AMD EPYC, Intel Xeon 6975P-C).", "r²SCAN relaxation and single point of a guest at one site, in the DFT code, 5 runs (120 atoms): 955 to 1,890 s each on 16 vCPUs (Intel Xeon, Intel Xeon 6975P-C).", "PBEsol search for the perfect crystal's volume, in the DFT code (1 atoms): 4 s on 8 vCPUs (AMD EPYC).", "PBEsol single points on r²SCAN's structures, in the DFT code, 3 runs (120 atoms): 402 to 410 s each on 16 vCPUs (AMD EPYC 9755, Intel Xeon 6975P-C).", "RPBE search for the perfect crystal's volume, in the DFT code (1 atoms): 5 s on 8 vCPUs (AMD EPYC).", "RPBE single points on r²SCAN's structures, in the DFT code, 3 runs (120 atoms): 371 to 428 s each on 16 vCPUs (Intel Xeon 6975P-C)."]}